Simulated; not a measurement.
{"formula": "Fr2TlGaCl6", "space_group": "Fm-3m", "property": "orbital make-up of the electronic states", "method": {"name": "r²SCAN+rVV10, with Löwdin's projections of the states", "program": "our DFT code", "known_error": "In our tests on 61 crystals, our DFT code and VASP agreed within 0.05 eV on a centre and 1 point on a share nine times in ten, but another choice of orbitals often changes a share by 10 to 60% of itself, and typically moves a centre by 0.1 eV, or by 0.3 for an early metal's d and 0.7 for a metal's p."}, "notes": ["Our DFT code projects the states on free atoms' orbitals, made orthogonal by Löwdin's method, and our own script averages over energy, so counts and shares are approximate.", "A shell's centre is the mean energy of the middle 80% of its filled states, over all its element's atoms, and its marks are the means around their 10% and 90% points. Its count includes its share of the bonds, so a formally empty shell has one too.", "Energies are from the valence-band top, and states are counted down to −17 eV. A shell may have gaps between its marks, so its centre is a mean and needn't be a level. Weight in a distant band can pull a mark far out, and the centre too.", "The shares of the highest filled and the lowest empty state are means over any states that are degenerate with them. Those within 0.3 eV can differ, since a flatter band nearby can outweigh that state.", "The rest of the states lies in shells that aren't named, such as most elements' outer s, or in no orbital, as between the atoms. Most metals' empty p shells aren't projected on, so their neighbours' counts and shares take in part of that weight.", "These states are calculated without spin–orbit coupling, which would split Tl 6p.", "The remaining notes are on the crystal's structure and ground state.", "Nearly all the compounds of Fr from which the hull is built are copies of like elements' compounds, so a missing competing phase is likelier than usual.", "Without spin–orbit coupling, the gap in r²SCAN+rVV10 of a halide of Tl or Pb is typically about 10% too narrow."], "structure": {"cell": {"a": 10.752}, "sites": [["Fr", "8c", 0.25, 0.25, 0.25], ["Tl", "4a", 0, 0, 0], ["Ga", "4b", 0.5, 0.5, 0.5], ["Cl", "24e", 0.2792, 0, 0]], "relaxed_in": "r²SCAN+rVV10", "starting_structure": "a guess, made by putting other elements into another crystal's structure, with its cell estimated from like compounds, by learned potentials and a fit to DFT's volumes"}, "values": {"filled_shells": {"Tl 6s": {"electrons_per_atom": 1.9, "centre_eV": -3.08, "lower_mark_eV": -5.6, "upper_mark_eV": -0.2}, "Tl 6p": {"electrons_per_atom": 0.9, "centre_eV": null, "lower_mark_eV": null, "upper_mark_eV": -1.7}, "Ga 4s": {"electrons_per_atom": 0.9, "centre_eV": -7.84, "lower_mark_eV": -15.1, "upper_mark_eV": -4.6}, "Ga 4p": {"electrons_per_atom": 1.6, "centre_eV": null, "lower_mark_eV": null, "upper_mark_eV": -2.9}, "Cl 3p": {"electrons_per_atom": 5.5, "centre_eV": -2.0, "lower_mark_eV": -4.3, "upper_mark_eV": -1.0}}, "shares_within_0.3_eV_of_the_valence_band_top_percent": {"Cl 3p": 60, "Tl 6s": 35, "Ga 4p": 2, "the rest": 3}, "shares_within_0.3_eV_of_the_conduction_band_bottom_percent": {"Ga 4s": 35, "Tl 6p": 29, "Cl 3p": 21, "the rest": 14}, "shares_of_the_highest_filled_state_percent": {"Cl 3p": 61, "Tl 6s": 35, "Ga 4s": 1, "the rest": 2}, "shares_of_the_lowest_empty_state_percent": {"Ga 4s": 36, "Tl 6p": 32, "Cl 3p": 19, "the rest": 14}}, "ground_state": {"method": "r²SCAN+rVV10", "program": "our DFT code", "energy_above_hull_meV_per_atom": 21, "magnetic_order": "none"}, "notes_on_the_results": {"notes": ["Part of Tl 6p lies far down, among the s bands, which pull its lower mark down to −14.7 eV, and can pull its centre too, which comes out at −5.64 eV, so neither is given as a value.", "Part of Ga 4p lies far down, among the s bands, which pull its lower mark down to −14.5 eV, and can pull its centre too, which comes out at −8.13 eV, so neither is given as a value."]}, "run_times": {"this_property": ["Our DFT code, r²SCAN+rVV10 single point with density of states (10 atoms, 4×4×4 k-mesh, 9×9×9 k-mesh for the density of states): 15 s on 16 vCPUs (Intel Xeon)."]}}